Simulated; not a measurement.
{"material": "P4₂/mnm RuO₂(101) on P-3m1 Pr₂O₂Se(0001)", "family": "metals on semiconductors and insulators", "design": {"substrate": "Pr2O2Se", "film": "RuO2", "fit": 1}, "method": "One abrupt interface between two stoichiometric slabs in vacuum, at 0 K, with the film strained to the substrate. Indices are on the axes of each space group's standard setting. Each crystal was relaxed beforehand in r²SCAN+rVV10 in VASP. The learned potential PET-MAD ranked its faces and endings, and with D3 chose the arrangement, and but for magnetic metals and some other magnets set the film's thinning and inner displacements and each slab's far face, which DFT holds as they are. r²SCAN+rVV10 in our DFT code (PAW, 480 eV, dipole correction) relaxed up to 6 Å on each side of the interface, and the same atoms of each slab alone, for up to three pairs of endings. The values are those of the pair with the highest work of separation less the cost of its two cuts, which is the potential's less what the bare slabs gain in DFT. Band edges are those of the unstrained bulk crystals in HSE06, plus any spin–orbit shift from r²SCAN in VASP, lined up by the atoms' potentials in each slab's middle, and followed to the interface along any field there.", "check_against_measurements": {"summary": "The barriers were compared with published measurements on 249 pairs, whatever face was measured and with a pair's two barriers related by its measured gap, and were 0.45 eV off for electrons and 0.53 for holes (root mean square), with the largest misses on wide gaps. Their differences between two substrates under one metal beat predicting none, though for electrons only narrowly without the gaps of over 5 eV, but those between two metals on one substrate didn't: they were 0.44 eV off against 0.38, though 70% of those measured at 0.2 eV or more had the right sign. The works were compared with those of 62 pairs, mostly from liquid drops on ceramics or glass and then raised by 28% (the median by which the solid metals' calculated surface energies exceed their liquids' measured surface tensions), and were 0.76 J/m² too high on average, most of all on nitrides, SiC and diamond, and their differences were worse than predicting none (1.04 against 0.54 J/m²). The dipole is unchecked. Where two metals' barriers were calculated to differ by 0.65 eV or more, the measured difference was typically a third of that, so a ranking of metals is the calculation's, and may not hold in real contacts. The 25 electron barriers that were calculated at 0.6 eV or less, with 1.5 eV or more for holes, were 0.5 eV too low on average. About a fifth of the library was added after this comparison: most of its magnets, ordered alloys and semimetals, every crystal of over 24 atoms, and those with Pr, Nd or a noble gas. Eleven electron barriers with those metals, seven of them Cr's, were then 0.77 eV off, or 0.43 without Cr on BN, which was 2.2 eV too low. Three more were stopped unfinished.", "properties": {"electron barrier": {"bar": "missed, with an error in a change of substrate of 0.63 eV, against a bar of 0.40 and 1.31 for predicting no change", "least_change_taken_as_resolved": "0.65 eV"}, "hole barrier": {"bar": "missed, with an error in a change of substrate of 0.80 eV, against a bar of 0.40 and 1.71 for predicting no change", "least_change_taken_as_resolved": "0.8 eV"}}, "failed": {"a barrier's change between two metals on one substrate": "an error of 0.44 eV, against a bar of 0.40 and 0.38 for predicting no change", "work of separation": "an error in a change of 1.04 J/m², against a bar of 0.45 and 0.54 for predicting no change"}}, "known_limit": "Against measurements of liquid metals on crystals with a gap, this method's works of separation did worse than predicting no change. They are those of ideal, clean faces, and can be many times the measured ones, above all on diamond, SiC and nitrides.", "warnings": ["The 4f electrons of Pr are held in the core, as for a trivalent atom, by pslibrary's PAW files with an added f projector that was set by agreement with VASP.", "In real Pr₂O₂Se, 4f levels can lie inside this gap, which may then be narrower, and neither code has them.", "Nothing tests how far the two crystals would react in time, or whether this interface could be grown. Other faces, endings or oxygen contents can give very different values."], "caution": "Some of these results are doubtful; see the notes after them.", "substrate": {"formula": "Pr2O2Se", "space_group": "P-3m1", "lattice_lengths_A": [4.028, 4.028, 7.082], "face": "(0001)", "cells_in_the_ending": 1, "outer_planes_before_relaxing": "O, Pr at 0.6 Å, Se at 2.7 Å", "on_the_relaxed_bare_face": "each element's outermost atom lies at a depth of 0.0 Å for O, 0.6 Å for Pr and 2.6 Å for Se", "hse06_gap_eV": 3.0, "r2scan_rvv10_gap_without_spin_orbit_coupling_eV": 2.47, "spin_orbit_coupling_included": true, "bare_ionisation_energy_eV": 4.86, "bare_electron_affinity_eV": 1.85}, "film": {"formula": "RuO2", "space_group": "P4_2/mnm", "lattice_lengths_A": [4.469, 4.469, 3.11], "face": "(101)", "cells_in_the_ending": 1, "outer_planes_before_relaxing": "O₂, Ru₂ at 0.8 Å, O₂ at 1.6 Å, O₂ at 2.6 Å", "on_the_relaxed_bare_face": "each element's outermost atom lies at a depth of 0.0 Å for O and 0.7 Å for Ru", "note": "The lattice lengths are the unstrained crystal's, and the bare levels the strained film's.", "bare_work_function_eV": 5.28}, "fit": "4 cells of RuO₂(101) on 7 of Pr₂O₂Se(0001), with [12-1] along [5-4-10], in 98.4 Å² and 225 atoms; the film is strained by +3.3% and −2.1% in the plane and −0.5% along its normal", "values": {"electron_barrier_eV": 2.25, "hole_barrier_eV": 0.75, "work_of_separation_J_per_m2": 1.73, "shortest_distance_across_A": 1.98, "interface_dipole_eV": 1.18}, "standard_errors": {}, "definitions": {"electron_barrier_eV": "The substrate's conduction edge less the Fermi level.", "hole_barrier_eV": "The Fermi level less the substrate's valence edge.", "work_of_separation_J_per_m2": "The energy to part the interface into two relaxed slabs, with the film still strained.", "shortest_distance_across_A": "The shortest distance between an atom of the substrate and one of the film.", "interface_dipole_eV": "How far joining raises the film's levels against the substrate's, from where a common vacuum level puts them."}, "search": ["the learned potential PET-MAD, with D3's dispersion, relaxed 32 placings, and has a work of separation of 1.82 J/m² for this one", "Pr₂O₂Se ends, before relaxing and in one cell of its face, in O, Pr at 0.6 Å, Se at 2.7 Å", "RuO₂ ends, before relaxing and in one cell of its face, in O₂, Ru₂ at 0.8 Å, O₂ at 1.6 Å, O₂ at 2.6 Å", "the potential has no spin, and was given La in place of Pr"], "other_endings": [], "bonding": "shortest distance across 1.98 Å (Ru–O, the film's atom first); contacts within 1.17 times their covalent radii and 0.7 Å of both atoms' shortest: Ru–O 7.1 per nm² at 1.98–2.12 Å, O–Pr 12.2 per nm² at 2.31–3.00 Å, Ru–Pr 1.0 per nm² at 3.18 Å", "structure": {"cell_A": [[-2.014, 10.466, 0.0], [-8.057, -6.977, 0.0], [0.0, 0.0, 46.08]], "symbols": "O Pr Se Pr O O Pr Se Pr O O Pr Se Pr O O Pr Se Pr O O Pr Se Pr O O Pr Se Pr O O Pr Se Pr O O Pr Se Pr O O Pr Se Pr O O Pr Se Pr O O Pr Se Pr O O Pr Se Pr O O Pr Se Pr O O Pr Se Pr O O Pr Se Pr O O Pr Se Pr O O Pr Se Pr O O Pr Se Pr O O Pr Se Pr O O Pr Se Pr O O Pr Se Pr O O O Ru Ru O O O O Ru Ru O O O O Ru Ru O O O O Ru Ru O O O O Ru Ru O O O O Ru Ru O O O O Ru Ru O O O O Ru Ru O O O O Ru Ru O O O O Ru Ru O O O O Ru Ru O O O O Ru Ru O O O O Ru Ru O O O O Ru Ru O O O O Ru Ru O O O O Ru Ru O O O O Ru Ru O O O O Ru Ru O O O O Ru Ru O O O O Ru Ru O O", "substrate_atoms": 105, "positions_from_the_learned_potential_A": [[-6.04, -1.16, 6.81], [-4.03, -2.33, 7.37], [-6.04, -3.49, 9.46], [-6.04, -1.16, 11.56], [-4.03, -2.33, 12.17], [-6.04, -1.16, 13.95], [-4.03, -2.33, 14.56], [-6.04, -3.49, 16.6], [-6.04, -1.16, 18.64], [-4.03, -2.33, 19.25], [-6.04, -1.16, 21.03], [-4.01, -2.32, 21.69], [-5.92, -3.46, 23.72], [-6.04, -1.24, 26.0], [-3.87, -2.58, 26.44], [-8.06, 2.32, 6.81], [-6.05, 1.16, 7.37], [-8.06, 0.0, 9.46], [-8.06, 2.33, 11.56], [-6.04, 1.16, 12.17], [-8.06, 2.33, 13.95], [-6.04, 1.16, 14.56], [-8.06, 0.0, 16.6], [-8.06, 2.33, 18.64], [-6.04, 1.16, 19.25], [-8.06, 2.33, 21.03], [-6.06, 1.16, 21.69], [-8.05, 0.01, 23.75], [-8.46, 2.31, 25.93], [-6.35, 0.99, 26.64], [-4.03, 2.32, 6.81], [-2.02, 1.16, 7.37], [-4.03, 0.0, 9.46], [-4.03, 2.33, 11.56], [-2.01, 1.16, 12.17], [-4.03, 2.33, 13.95], [-2.01, 1.16, 14.56], [-4.03, 0.0, 16.6], [-4.03, 2.33, 18.64], [-2.01, 1.16, 19.25], [-4.03, 2.33, 21.03], [-2.02, 1.17, 21.69], [-4.09, 0.06, 23.82], [-4.39, 2.34, 25.9], [-0.11, 0.28, 26.65], [-6.04, 5.81, 6.81], [-4.03, 4.65, 7.37], [-6.04, 3.49, 9.46], [-6.04, 5.81, 11.56], [-4.03, 4.65, 12.17], [-6.04, 5.81, 13.95], [-4.03, 4.65, 14.56], [-6.04, 3.49, 16.6], [-6.04, 5.81, 18.64], [-4.03, 4.65, 19.25], [-6.04, 5.81, 21.03], [-4.02, 4.65, 21.71], [-6.09, 3.48, 23.81], [-5.71, 5.75, 26.0], [-2.94, 3.81, 26.6], [-8.06, -4.65, 6.81], [-8.06, 4.65, 7.37], [-0.0, 0.0, 9.46], [-8.06, -4.65, 11.56], [-8.06, 4.65, 12.17], [-8.06, -4.65, 13.95], [-8.06, 4.65, 14.56], [0.0, 0.0, 16.6], [-8.06, -4.65, 18.64], [-8.06, 4.65, 19.25], [-8.06, -4.65, 21.03], [-8.06, 4.66, 21.68], [-0.05, 0.04, 23.64], [-7.72, -4.59, 25.81], [-7.68, 4.84, 26.57], [-2.02, 5.81, 6.81], [-8.06, -2.33, 7.37], [-2.02, 3.49, 9.46], [-2.01, 5.81, 11.56], [-8.06, -2.33, 12.17], [-2.01, 5.81, 13.95], [-8.06, -2.33, 14.56], [-2.01, 3.49, 16.6], [-2.01, 5.81, 18.64], [-8.06, -2.33, 19.25], [-2.01, 5.81, 21.03], [-8.07, -2.33, 21.71], [-2.01, 3.43, 23.72], [-1.98, 5.81, 25.83], [-8.12, -2.19, 26.46], [-2.02, -1.16, 6.81], [-2.02, 8.14, 7.37], [-4.03, 6.98, 9.46], [-2.01, -1.16, 11.56], [-2.01, 8.14, 12.17], [-2.01, -1.16, 13.95], [-2.01, 8.14, 14.56], [-4.03, 6.98, 16.6], [-2.01, -1.16, 18.64], [-2.01, 8.14, 19.25], [-2.01, -1.16, 21.03], [-2.02, 8.14, 21.7], [-4.04, 6.96, 23.67], [-2.18, -0.94, 25.98], [-2.66, 8.08, 26.27], [-5.02, 7.27, 39.27], [-3.29, 9.34, 39.27], [-2.95, -1.48, 38.56], [-9.64, 2.17, 38.56], [-2.17, 7.31, 37.85], [-3.85, 5.17, 37.85], [-2.21, 9.59, 36.8], [-2.6, -2.17, 36.8], [-0.37, 0.92, 36.08], [-2.87, 7.87, 36.07], [-3.53, 6.18, 35.31], [-9.19, 0.5, 35.3], [-3.61, 8.42, 34.3], [-7.98, -6.85, 34.3], [-1.71, -0.27, 33.54], [-4.23, 6.71, 33.54], [-8.91, 1.52, 32.78], [-2.48, 6.31, 32.76], [-4.9, 7.22, 31.74], [-1.26, -1.04, 31.76], [-3.02, -1.49, 30.98], [-9.61, 2.02, 30.99], [-2.23, 7.32, 30.22], [-3.85, 5.13, 30.24], [-2.2, 9.52, 29.17], [-2.54, -2.2, 29.13], [-4.36, -2.55, 28.46], [-2.73, 7.77, 28.36], [-3.6, 6.11, 27.65], [-8.99, 0.37, 27.68], [-9.05, 3.78, 39.27], [-7.32, 5.85, 39.27], [-6.98, -4.97, 38.56], [-5.61, 5.66, 38.56], [-6.2, 3.82, 37.85], [-7.88, 1.68, 37.85], [-6.24, 6.1, 36.8], [-6.63, -5.66, 36.8], [-4.4, -2.57, 36.08], [-6.89, 4.38, 36.07], [-7.56, 2.69, 35.31], [-5.16, 3.99, 35.3], [-7.64, 4.93, 34.3], [-3.96, -3.36, 34.3], [-5.74, -3.76, 33.54], [-8.25, 3.22, 33.54], [-4.88, 5.01, 32.76], [-6.52, 2.83, 32.82], [-8.94, 3.74, 31.76], [-5.31, -4.52, 31.75], [-7.11, -4.93, 31.03], [-5.59, 5.54, 30.98], [-6.28, 3.84, 30.27], [-7.87, 1.52, 30.33], [-6.26, 6.08, 29.15], [-6.72, -5.68, 29.26], [-0.48, 0.87, 28.54], [-7.02, 4.37, 28.51], [-7.68, 2.68, 28.04], [-5.28, 3.93, 27.62], [-2.0, 3.78, 39.27], [-8.32, -1.13, 39.27], [-1.94, 5.49, 38.56], [-6.62, -1.32, 38.56], [-7.21, -3.16, 37.85], [-0.83, 1.68, 37.85], [-7.25, -0.88, 36.8], [-1.6, 4.81, 36.8], [-7.42, 0.92, 36.08], [-7.9, -2.6, 36.07], [-8.57, -4.29, 35.31], [-6.17, -2.99, 35.3], [-8.64, -2.05, 34.3], [-6.98, 0.12, 34.3], [-8.76, -0.27, 33.54], [-1.2, 3.22, 33.54], [-5.89, -1.97, 32.78], [-7.52, -4.16, 32.79], [-1.9, 3.77, 31.77], [-8.32, -1.03, 31.74], [-2.06, 5.55, 30.98], [-6.56, -1.46, 31.0], [-7.27, -3.14, 30.28], [-0.84, 1.6, 30.33], [-7.17, -0.93, 29.18], [-1.63, 4.8, 29.18], [-3.45, 4.36, 28.47], [-7.9, -2.64, 28.49], [-0.55, 2.65, 27.91], [-6.14, -2.98, 27.73], [-6.03, 0.29, 39.27], [-4.3, 2.36, 39.27], [-5.97, 2.0, 38.56], [-2.59, 2.17, 38.56], [-3.18, 0.33, 37.85], [-4.86, -1.81, 37.85], [-3.22, 2.61, 36.8], [-5.63, 1.32, 36.8], [-3.39, 4.41, 36.08], [-3.87, 0.89, 36.07], [-4.54, -0.8, 35.31], [-2.14, 0.5, 35.3], [-4.62, 1.44, 34.3], [-2.95, 3.61, 34.3], [-4.73, 3.22, 33.54], [-5.23, -0.27, 33.54], [-1.86, 1.53, 32.8], [-3.48, -0.7, 32.77], [-5.92, 0.26, 31.78], [-4.33, 2.47, 31.78], [-6.12, 2.06, 31.07], [-2.57, 2.07, 31.05], [-3.17, 0.33, 30.37], [-4.81, -1.92, 30.27], [-3.28, 2.64, 29.29], [-5.64, 1.29, 29.36], [-7.32, 0.89, 28.52], [-3.93, 0.85, 28.72], [-4.54, -0.71, 27.83], [-2.3, 0.63, 27.76]], "relaxed_positions_A": [[-6.04, -1.16, 6.81], [-4.03, -2.33, 7.37], [-6.04, -3.49, 9.46], [-6.04, -1.16, 11.56], [-4.03, -2.33, 12.17], [-6.04, -1.16, 13.95], [-4.03, -2.33, 14.56], [-6.04, -3.49, 16.6], [-6.04, -1.16, 18.64], [-4.03, -2.33, 19.25], [-6.04, -1.16, 21.03], [-4.01, -2.33, 21.64], [-5.91, -3.47, 23.69], [-6.02, -1.27, 25.87], [-3.85, -2.55, 26.37], [-8.06, 2.32, 6.81], [-6.05, 1.16, 7.37], [-8.06, 0.0, 9.46], [-8.06, 2.33, 11.56], [-6.04, 1.16, 12.17], [-8.06, 2.33, 13.95], [-6.04, 1.16, 14.56], [-8.06, 0.0, 16.6], [-8.06, 2.33, 18.64], [-6.04, 1.16, 19.25], [-8.06, 2.33, 21.03], [-6.06, 1.16, 21.64], [-8.04, 0.01, 23.71], [-8.47, 2.32, 25.8], [-6.37, 0.97, 26.56], [-4.03, 2.32, 6.81], [-2.02, 1.16, 7.37], [-4.03, 0.0, 9.46], [-4.03, 2.33, 11.56], [-2.01, 1.16, 12.17], [-4.03, 2.33, 13.95], [-2.01, 1.16, 14.56], [-4.03, 0.0, 16.6], [-4.03, 2.33, 18.64], [-2.01, 1.16, 19.25], [-4.03, 2.33, 21.03], [-2.02, 1.18, 21.64], [-4.1, 0.05, 23.77], [-4.43, 2.32, 25.79], [-0.15, 0.28, 26.57], [-6.04, 5.81, 6.81], [-4.03, 4.65, 7.37], [-6.04, 3.49, 9.46], [-6.04, 5.81, 11.56], [-4.03, 4.65, 12.17], [-6.04, 5.81, 13.95], [-4.03, 4.65, 14.56], [-6.04, 3.49, 16.6], [-6.04, 5.81, 18.64], [-4.03, 4.65, 19.25], [-6.04, 5.81, 21.03], [-4.01, 4.65, 21.66], [-6.12, 3.48, 23.77], [-5.72, 5.75, 25.86], [-2.95, 3.82, 26.54], [-8.06, -4.65, 6.81], [-8.06, 4.65, 7.37], [-0.0, 0.0, 9.46], [-8.06, -4.65, 11.56], [-8.06, 4.65, 12.17], [-8.06, -4.65, 13.95], [-8.06, 4.65, 14.56], [0.0, 0.0, 16.6], [-8.06, -4.65, 18.64], [-8.06, 4.65, 19.25], [-8.06, -4.65, 21.03], [-8.07, 4.66, 21.63], [-0.04, 0.05, 23.6], [-7.72, -4.59, 25.68], [-7.7, 4.83, 26.49], [-2.02, 5.81, 6.81], [-8.06, -2.33, 7.37], [-2.02, 3.49, 9.46], [-2.01, 5.81, 11.56], [-8.06, -2.33, 12.17], [-2.01, 5.81, 13.95], [-8.06, -2.33, 14.56], [-2.01, 3.49, 16.6], [-2.01, 5.81, 18.64], [-8.06, -2.33, 19.25], [-2.01, 5.81, 21.03], [-8.06, -2.33, 21.66], [-2.0, 3.41, 23.69], [-1.96, 5.79, 25.71], [-8.1, -2.21, 26.38], [-2.02, -1.16, 6.81], [-2.02, 8.14, 7.37], [-4.03, 6.98, 9.46], [-2.01, -1.16, 11.56], [-2.01, 8.14, 12.17], [-2.01, -1.16, 13.95], [-2.01, 8.14, 14.56], [-4.03, 6.98, 16.6], [-2.01, -1.16, 18.64], [-2.01, 8.14, 19.25], [-2.01, -1.16, 21.03], [-2.02, 8.14, 21.65], [-4.02, 6.95, 23.63], [-2.13, -0.95, 25.79], [-2.58, 8.07, 26.17], [-5.02, 7.29, 39.17], [-3.28, 9.36, 39.17], [-2.94, -1.47, 38.46], [-9.64, 2.19, 38.46], [-2.17, 7.32, 37.75], [-3.85, 5.19, 37.76], [-2.21, 9.6, 36.7], [-2.6, -2.15, 36.7], [-0.37, 0.94, 35.98], [-2.86, 7.89, 35.98], [-3.53, 6.19, 35.21], [-9.19, 0.52, 35.21], [-3.6, 8.43, 34.21], [-7.98, -6.83, 34.21], [-1.7, -0.25, 33.44], [-4.22, 6.73, 33.44], [-8.92, 1.53, 32.69], [-2.48, 6.33, 32.67], [-4.89, 7.26, 31.65], [-1.26, -1.02, 31.66], [-3.02, -1.45, 30.88], [-9.61, 2.05, 30.9], [-2.23, 7.33, 30.13], [-3.85, 5.14, 30.16], [-2.22, 9.54, 29.09], [-2.54, -2.18, 29.02], [-4.36, -2.56, 28.37], [-2.74, 7.78, 28.26], [-3.55, 6.12, 27.57], [-9.01, 0.36, 27.64], [-9.05, 3.8, 39.17], [-7.31, 5.87, 39.17], [-6.97, -4.96, 38.46], [-5.61, 5.68, 38.46], [-6.2, 3.84, 37.75], [-7.87, 1.7, 37.76], [-6.24, 6.12, 36.7], [-6.63, -5.64, 36.7], [-4.4, -2.55, 35.98], [-6.89, 4.4, 35.98], [-7.56, 2.7, 35.21], [-5.16, 4.01, 35.21], [-7.63, 4.95, 34.21], [-3.95, -3.35, 34.21], [-5.73, -3.74, 33.44], [-8.25, 3.24, 33.44], [-4.89, 5.02, 32.68], [-6.53, 2.84, 32.73], [-8.93, 3.76, 31.66], [-5.31, -4.5, 31.66], [-7.11, -4.92, 30.93], [-5.58, 5.55, 30.89], [-6.3, 3.85, 30.18], [-7.87, 1.52, 30.24], [-6.27, 6.08, 29.05], [-6.74, -5.68, 29.17], [-0.53, 0.86, 28.42], [-7.05, 4.35, 28.43], [-7.68, 2.66, 27.95], [-5.29, 3.99, 27.55], [-2.0, 3.8, 39.17], [-8.32, -1.11, 39.17], [-1.94, 5.51, 38.46], [-6.61, -1.3, 38.46], [-7.2, -3.14, 37.75], [-0.82, 1.7, 37.76], [-7.24, -0.86, 36.7], [-1.59, 4.82, 36.7], [-7.42, 0.94, 35.98], [-7.9, -2.58, 35.98], [-8.56, -4.27, 35.21], [-6.17, -2.97, 35.21], [-8.64, -2.03, 34.21], [-6.97, 0.14, 34.21], [-8.75, -0.25, 33.44], [-1.2, 3.24, 33.44], [-5.89, -1.96, 32.7], [-7.52, -4.15, 32.71], [-1.89, 3.79, 31.66], [-8.3, -1.01, 31.65], [-2.05, 5.58, 30.88], [-6.56, -1.45, 30.91], [-7.28, -3.14, 30.19], [-0.85, 1.6, 30.24], [-7.19, -0.94, 29.11], [-1.64, 4.79, 29.08], [-3.46, 4.36, 28.38], [-7.89, -2.66, 28.39], [-0.54, 2.64, 27.86], [-6.13, -2.98, 27.65], [-6.03, 0.31, 39.17], [-4.29, 2.38, 39.17], [-5.96, 2.02, 38.46], [-2.59, 2.19, 38.46], [-3.18, 0.35, 37.75], [-4.85, -1.79, 37.76], [-3.22, 2.63, 36.7], [-5.62, 1.34, 36.7], [-3.39, 4.43, 35.98], [-3.87, 0.91, 35.98], [-4.53, -0.78, 35.21], [-2.14, 0.52, 35.21], [-4.61, 1.46, 34.21], [-2.94, 3.63, 34.21], [-4.72, 3.24, 33.44], [-5.23, -0.25, 33.44], [-1.87, 1.53, 32.71], [-3.49, -0.68, 32.68], [-5.9, 0.28, 31.67], [-4.31, 2.5, 31.68], [-6.11, 2.08, 30.97], [-2.56, 2.09, 30.95], [-3.19, 0.37, 30.24], [-4.82, -1.91, 30.19], [-3.28, 2.62, 29.18], [-5.66, 1.33, 29.24], [-7.34, 0.88, 28.44], [-3.98, 0.83, 28.57], [-4.61, -0.75, 27.82], [-2.34, 0.61, 27.62]], "largest_force_eV_per_A": 0.061}, "notes_on_the_results": {"warnings": ["The joined cell has rearranged, moving an atom of O in Pr₂O₂Se by 2.1 Å, and another search could end elsewhere."]}, "run_times": ["structure search with the learned potential PET-MAD and D3 (225 atoms): 607 s on 16 vCPUs (AMD EPYC).", "r²SCAN+rVV10 potentials and edges of a bulk crystal in our DFT code (5 atoms): 7 s on 16 vCPUs (AMD EPYC).", "HSE06 band edges of a bulk crystal in our DFT code (5 atoms): 22 s on 16 vCPUs (AMD EPYC).", "r²SCAN+rVV10 relaxation of a slab in our DFT code, 3 runs (105 to 225 atoms): 58 to 1,302 s each on 16 vCPUs (AMD EPYC).", "r²SCAN+rVV10 single point of a slab in our DFT code (225 atoms): 564 s on 60 vCPUs (Intel Xeon).", "r²SCAN+rVV10 single point of a slab in our DFT code, 2 runs (105 to 120 atoms): 72 to 122 s each on 16 vCPUs (AMD EPYC)."]}